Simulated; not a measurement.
{"series": "Clusters of 2 atoms on Si(111), with one H on each top Si atom", "what_changes": "the metal", "about": "These values are gathered from the members' own records, and the series may have further members that aren't given here. A pair of members is compared in the methods that have both. The methods disagree on it if two put it in opposite orders, each by more than any stated margin, and it's otherwise too close to tell if one is within that margin. Signs are counted likewise. A percentage is null where the mean size is within the margin. Agreement between methods doesn't show that they're right.", "quantities": [{"quantity": "heaped less flat, for the whole cluster (positive if flat is lower), in eV", "methods_and_checks": ["Slab DFT in our DFT code, on the lowest flat and heaped clusters that a search with learned potentials and DFT found. Each semilocal method relaxed those, and any hybrid's or VASP's values are single points. A positive binding is a gain. One that breaks or much stretches a bond of the slab counts as reacted, and is used only where no other was found, or where most clusters react. A cluster is heaped if an atom sits on top of others, or stands over 1.2 Å above one and clearly further from the slab, so an upright one counts. Any other is called flat, and can be tilted, puckered or even three-dimensional. Either may be a saddle. This method missed our own marks against measurements. In r²SCAN+rVV10, dimers' binding on metals had a median error of 47% (0.09 eV; always guessing the measured median gives 34%), too strong in 6 of 14, with the right sign in 10 of 11 changes over 0.1 eV. Lone atoms' binding, nearly all on metals, had a median error of 26% (0.53 eV; always guessing the measured median gives 15%), too strong in 21 of 26, with the right sign in 48 of 62 changes over 0.1 eV. Whether the flat cluster of six is the lower gave the observed wetting in 50 of 59 pairs, and wrongly said 'wets' in 9 and 'does not wet' in 0, while guessing that metals alone are wetted gets 50. No nitride, silica or passivated face was among these. The search can miss a form's lowest cluster, and the slab, its mesh or a sheet's cell can be too small. A search of twice the effort from another seed, on 25 random pairs whose surface mostly stays intact, ended over 0.1 eV lower for 8 of 129 structures and as much higher for 1 (by at most 1.2 eV, or 11% of that one's binding against free atoms). It found 6 forms that the first hadn't, and missed 3. With a denser mesh (and a metal one layer thicker) or a wider sheet, the binding per atom of 12 clusters of four against free atoms moved by at most 0.09 eV (2%). Heaped less flat moved by at most 0.11 eV (10% of its mean size), but for one case whose new search missed the lowest heap, by 2.0 eV."], "members": [{"member": "Ag", "rev-vdW-DF2": -0.18, "HSE06+D3(BJ)": -0.09}, {"member": "Bi", "note": "Its own record lists doubts.", "r²SCAN+rVV10": 0.05, "rev-vdW-DF2": 0.05, "HSE06+D3(BJ)": 0.1}, {"member": "Sb", "note": "A reacted structure lies 1.6 eV lower in r²SCAN+rVV10. Its own record lists doubts.", "PBEsol": 0.02}]}, {"quantity": "binding per atom, against lone adatoms, in eV"}, {"quantity": "energy per atom over the bulk metal, in eV", "methods_and_checks": ["Slab DFT in our DFT code, on the lowest flat and heaped clusters that a search with learned potentials and DFT found. Each semilocal method relaxed those, and any hybrid's or VASP's values are single points. A positive binding is a gain. One that breaks or much stretches a bond of the slab counts as reacted, and is used only where no other was found, or where most clusters react. A cluster is heaped if an atom sits on top of others, or stands over 1.2 Å above one and clearly further from the slab, so an upright one counts. Any other is called flat, and can be tilted, puckered or even three-dimensional. Either may be a saddle. This method missed our own marks against measurements. In r²SCAN+rVV10, dimers' binding on metals had a median error of 47% (0.09 eV; always guessing the measured median gives 34%), too strong in 6 of 14, with the right sign in 10 of 11 changes over 0.1 eV. Lone atoms' binding, nearly all on metals, had a median error of 26% (0.53 eV; always guessing the measured median gives 15%), too strong in 21 of 26, with the right sign in 48 of 62 changes over 0.1 eV. Whether the flat cluster of six is the lower gave the observed wetting in 50 of 59 pairs, and wrongly said 'wets' in 9 and 'does not wet' in 0, while guessing that metals alone are wetted gets 50. No nitride, silica or passivated face was among these. The search can miss a form's lowest cluster, and the slab, its mesh or a sheet's cell can be too small. A search of twice the effort from another seed, on 25 random pairs whose surface mostly stays intact, ended over 0.1 eV lower for 8 of 129 structures and as much higher for 1 (by at most 1.2 eV, or 11% of that one's binding against free atoms). It found 6 forms that the first hadn't, and missed 3. With a denser mesh (and a metal one layer thicker) or a wider sheet, the binding per atom of 12 clusters of four against free atoms moved by at most 0.09 eV (2%). Heaped less flat moved by at most 0.11 eV (10% of its mean size), but for one case whose new search missed the lowest heap, by 2.0 eV."], "members": [{"member": "Ag", "r²SCAN+rVV10": 1.9, "PBEsol": 1.7, "rev-vdW-DF2": 1.58}, {"member": "Al", "note": "A reacted structure lies 1.3 eV lower in r²SCAN+rVV10. Its own record lists doubts.", "r²SCAN+rVV10": 2.41, "PBEsol": 2.09, "rev-vdW-DF2": 2.06}, {"member": "Au", "note": "The surface reacts, and a lower structure may well have been missed.", "r²SCAN+rVV10": 1.22, "PBEsol": 1.02, "rev-vdW-DF2": 1.03}, {"member": "Co", "note": "The cluster that the energies use lies wholly beneath the slab's top layer, so they say nothing of how the metal binds to this surface or wets it. The surface reacts, and a lower structure may well have been missed.", "r²SCAN+rVV10": 1.46, "PBEsol": 0.97, "rev-vdW-DF2": 1.33}, {"member": "Cu", "note": "Its flat form's atoms differ in height by 1.4 Å, so that form isn't a level layer. The cluster that the energies use lies wholly beneath the slab's top layer, so they say nothing of how the metal binds to this surface or wets it. A reacted structure lies 0.4 eV lower in r²SCAN+rVV10. Its own record lists doubts.", "r²SCAN+rVV10": 1.91, "PBEsol": 1.48}, {"member": "Fe", "note": "The cluster that the energies use lies wholly beneath the slab's top layer, so they say nothing of how the metal binds to this surface or wets it. The surface reacts, and a lower structure may well have been missed.", "r²SCAN+rVV10": 1.6, "PBEsol": 1.21, "rev-vdW-DF2": 1.6}, {"member": "Ir", "note": "The surface reacts, and a lower structure may well have been missed.", "r²SCAN+rVV10": 1.4, "PBEsol": 1.17, "rev-vdW-DF2": 1.34}, {"member": "Mg", "note": "Its own record lists doubts.", "r²SCAN+rVV10": 1.6, "PBEsol": 1.44, "rev-vdW-DF2": 1.18}, {"member": "Mo", "note": "The cluster that the energies use lies wholly beneath the slab's top layer, so they say nothing of how the metal binds to this surface or wets it. The surface reacts, and a lower structure may well have been missed.", "r²SCAN+rVV10": 2.57, "PBEsol": 1.99, "rev-vdW-DF2": 2.51}, {"member": "Nb", "note": "The cluster that the energies use lies wholly beneath the slab's top layer, so they say nothing of how the metal binds to this surface or wets it. The surface reacts, and a lower structure may well have been missed.", "r²SCAN+rVV10": 1.99, "PBEsol": 1.43, "rev-vdW-DF2": 2.0}, {"member": "Ni", "note": "The cluster that the energies use lies wholly beneath the slab's top layer, so they say nothing of how the metal binds to this surface or wets it. The surface reacts, and a lower structure may well have been missed.", "r²SCAN+rVV10": 0.82, "PBEsol": 0.47, "rev-vdW-DF2": 0.8}, {"member": "Pd", "note": "The surface reacts, and a lower structure may well have been missed.", "r²SCAN+rVV10": 0.84, "PBEsol": 0.57, "rev-vdW-DF2": 0.83}, {"member": "Pt", "note": "The surface reacts, and a lower structure may well have been missed.", "r²SCAN+rVV10": 1.04, "PBEsol": 0.77, "rev-vdW-DF2": 1.03}, {"member": "Re", "note": "The cluster that the energies use lies wholly beneath the slab's top layer, so they say nothing of how the metal binds to this surface or wets it. In PBEsol and rev-vdW-DF2 a structure is from another search. The surface reacts, and a lower structure may well have been missed.", "r²SCAN+rVV10": 2.95, "PBEsol": 2.43, "rev-vdW-DF2": 2.96}, {"member": "Rh", "note": "The cluster that the energies use lies wholly beneath the slab's top layer, so they say nothing of how the metal binds to this surface or wets it. The surface reacts, and a lower structure may well have been missed.", "r²SCAN+rVV10": 0.82, "PBEsol": 0.42, "rev-vdW-DF2": 0.92}, {"member": "Ru", "note": "The cluster that the energies use lies wholly beneath the slab's top layer, so they say nothing of how the metal binds to this surface or wets it. The surface reacts, and a lower structure may well have been missed.", "r²SCAN+rVV10": 1.49, "PBEsol": 1.09, "rev-vdW-DF2": 1.6}, {"member": "Ta", "note": "The surface reacts, and a lower structure may well have been missed.", "r²SCAN+rVV10": 2.79, "PBEsol": 2.48, "rev-vdW-DF2": 2.71}, {"member": "Ti", "note": "In PBEsol and rev-vdW-DF2 its lone adatom is another, from a wider search. The surface reacts, and a lower structure may well have been missed.", "r²SCAN+rVV10": 1.39, "PBEsol": 1.33, "rev-vdW-DF2": 1.45}, {"member": "W", "note": "The surface reacts, and a lower structure may well have been missed.", "r²SCAN+rVV10": 3.56, "PBEsol": 3.25, "rev-vdW-DF2": 3.31}, {"member": "Zn", "note": "Its own record lists doubts.", "r²SCAN+rVV10": 1.51, "PBEsol": 1.4, "rev-vdW-DF2": 0.97}], "agreement": {"all methods": {"on_each_member's_sign": {"agree": 20, "disagree": 0}, "on_each_pair's_order": {"agree": 153, "disagree": 24, "too_close_to_tell": 13}}, "PBEsol against r²SCAN+rVV10": {"on_each_member's_sign": {"agree": 20, "disagree": 0}, "on_each_pair's_order": {"agree": 166, "disagree": 11, "too_close_to_tell": 13}, "mean_difference": -0.328, "mean_absolute_difference_as_percent_of_the_mean_size": 18.6, "mean_absolute_difference_in_changes_between_members_as_percent_of_their_mean_size": 20.0}, "rev-vdW-DF2 against r²SCAN+rVV10": {"on_each_member's_sign": {"agree": 19, "disagree": 0}, "on_each_pair's_order": {"agree": 149, "disagree": 10, "too_close_to_tell": 12}, "mean_difference": -0.113, "mean_absolute_difference_as_percent_of_the_mean_size": 8.2, "mean_absolute_difference_in_changes_between_members_as_percent_of_their_mean_size": 23.4}}}]}